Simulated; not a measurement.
{"formula": "La3BiSn4O14", "space_group": "R-3m", "property": "Bader charges", "method": {"name": "r²SCAN, with Bader's analysis of the density", "program": "our DFT code", "known_error": "In our tests on over 100 crystals, our DFT code's and VASP's mean charges of an element differed by 0.01 e in the median, and by about 0.3 e at most, in perchlorates, where our DFT code's match a calculation with all the electrons."}, "notes": ["A Bader charge is not an oxidation state: in a salt it's usually smaller, and in an alloy it also counts how the atoms share the space.", "Our own script averages the atoms' charges, and gives any maximum of the density on a bond between two like atoms of a non-metal or metalloid to those atoms.", "The values leave out spin–orbit coupling."], "values": {"mean_charges_e": {"La": 2.18, "Bi": 1.97, "Sn": 2.57, "O": -1.34}, "mean_basin_volumes_Å3": {"La": 18.0, "Bi": 17.8, "Sn": 10.2, "O": 13.8}}, "structure": {"cell": {"a": 7.58, "c": 18.472}, "sites": [["La", "9d", 0.5, 0, 0.5], ["Bi", "3a", 0, 0, 0], ["Sn", "3b", 0, 0, 0.5], ["Sn", "9e", 0.5, 0, 0], ["O", "6c", 0, 0, 0.1237], ["O", "18h", 0.1369, 0.8631, 0.4435], ["O", "18h", 0.1366, 0.8634, 0.6931]], "relaxed_in": "r²SCAN", "starting_structure": "a guess, made by putting other elements into another crystal's structure, and relaxing or resizing it with learned potentials"}, "ground_state": {"method": "r²SCAN", "program": "our DFT code", "energy_above_hull_meV_per_atom": 2, "magnetic_order": "none"}, "notes_on_the_results": {"notes": ["The remaining notes are on the crystal's structure and ground state.", "Without spin–orbit coupling, a wide gap in r²SCAN of an oxide of Bi is typically within about 10% of the measured edge of absorption."]}, "run_times": {"this_property": ["Our DFT code, r²SCAN single point with Bader charges (22 atoms, 5×5×5 k-mesh): 27 s on 4 vCPUs (AMD EPYC)."]}}